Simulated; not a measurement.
{"formula": "Nb3Ag", "space_group": "Cmmm", "property": "Bader charges", "method": {"name": "r²SCAN, with Bader's analysis of the density", "program": "our DFT code", "known_error": "In our tests on over 100 crystals, our DFT code's and VASP's mean charges of an element differed by 0.01 e in the median, and by about 0.3 e at most, in perchlorates, where our DFT code's match a calculation with all the electrons."}, "notes": ["Sites are numbered by element in the order of the structure's list, and are given only where an element's atoms differ by 0.05 e or more.", "A Bader charge is not an oxidation state: in a salt it's usually smaller, and in an alloy it also counts how the atoms share the space.", "Our own script averages the atoms' charges, and gives any maximum of the density on a bond between two like atoms of a non-metal or metalloid to those atoms.", "Electrons between the atoms, as in an electride, count as an atom's unless the density has a maximum there."], "values": {"mean_charges_e": {"Nb": 0.18, "Ag": -0.54}, "charges_of_unlike_sites_e": {"Nb1": 0.14, "Nb2": 0.2}, "mean_basin_volumes_Å3": {"Nb": 17.4, "Ag": 18.9}}, "structure": {"cell": {"a": 3.378, "b": 4.41, "c": 9.532}, "sites": [["Nb", "2a", 0, 0, 0], ["Nb", "4l", 0, 0.5, 0.2475], ["Ag", "2d", 0, 0, 0.5]], "relaxed_in": "r²SCAN", "starting_structure": "a guess, made by putting other elements into another crystal's structure, and relaxing or resizing it with learned potentials"}, "ground_state": {"method": "r²SCAN", "program": "our DFT code", "energy_above_hull_meV_per_atom": 66, "magnetic_order": "none"}, "run_times": {"this_property": ["Our DFT code, r²SCAN single point with Bader charges (4 atoms, 3,000 k-points): 28 s on 4 vCPUs (AMD EPYC)."]}}